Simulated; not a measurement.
{"formula": "V5GaSn2", "space_group": "I4/mcm", "property": "orbital make-up of the electronic states", "method": {"name": "r²SCAN, with Löwdin's projections of the states", "program": "our DFT code", "known_error": "In our tests on 61 crystals, our DFT code and VASP agreed within 0.05 eV on a centre and 1 point on a share nine times in ten, but another choice of orbitals often changes a share by 10 to 60% of itself, and typically moves a centre by 0.1 eV, or by 0.3 for an early metal's d and 0.7 for a metal's p."}, "notes": ["Our DFT code projects the states on free atoms' orbitals, made orthogonal by Löwdin's method, and our own script averages over energy, so counts and shares are approximate.", "A shell's centre is the mean energy of the middle 80% of its filled states, over all its element's atoms, and its marks are the means around their 10% and 90% points. Its count includes its share of the bonds, so a formally empty shell has one too.", "Energies are from the valence-band top, and states are counted down to −17 eV. A shell may have gaps between its marks, so its centre is a mean and needn't be a level. Weight in a distant band can pull a mark far out, and the centre too.", "The shares of the highest filled and the lowest empty state are means over any states that are degenerate with them. Those within 0.3 eV can differ, since a flatter band nearby can outweigh that state.", "The rest of the states lies in shells that aren't named, such as most elements' outer s, or in no orbital, as between the atoms. Most metals' empty p shells aren't projected on, so their neighbours' counts and shares take in part of that weight.", "These states are calculated without spin–orbit coupling, which would split Sn 5p.", "The remaining notes are on the crystal's structure and ground state.", "r²SCAN can choose the wrong magnetic order, or give one to a crystal that really has none."], "caution": "The crystal's structure or ground state is in some doubt; see the notes after the results.", "values": {"filled_shells": {"V 3d": {"electrons_per_atom": 4.0, "centre_eV": -1.47, "lower_mark_eV": -3.5, "upper_mark_eV": -0.4}, "Ga 4s": {"electrons_per_atom": 1.1, "centre_eV": -7.21, "lower_mark_eV": -9.6, "upper_mark_eV": -3.2}, "Ga 4p": {"electrons_per_atom": 2.6, "centre_eV": -3.32, "lower_mark_eV": -7.6, "upper_mark_eV": -1.3}, "Sn 5s": {"electrons_per_atom": 1.4, "centre_eV": -8.26, "lower_mark_eV": -9.7, "upper_mark_eV": -5.1}, "Sn 5p": {"electrons_per_atom": 3.2, "centre_eV": -3.23, "lower_mark_eV": -5.5, "upper_mark_eV": -1.5}}, "shares_within_0.3_eV_of_the_valence_band_top_percent": {"V 3d": 91, "Sn 5p": 3, "Ga 4p": 3, "the rest": 4}, "shares_within_0.3_eV_of_the_conduction_band_bottom_percent": {"V 3d": 79, "Sn 5p": 6, "Ga 4p": 5, "Sn 5s": 1, "the rest": 10}, "shares_of_the_highest_filled_state_percent": {"V 3d": 93, "Sn 5p": 2, "Ga 4p": 1, "Ga 4s": 1, "the rest": 3}, "shares_of_the_lowest_empty_state_percent": {"V 3d": 59, "Ga 4p": 13, "Sn 5p": 7, "Sn 5s": 1, "the rest": 20}}, "structure": {"cell": {"a": 10.322, "c": 4.953}, "sites": [["V", "4b", 0, 0.5, 0.25], ["V", "16k", 0.068, 0.2201, 0], ["Ga", "4a", 0, 0, 0.25], ["Sn", "8h", 0.1681, 0.6681, 0]], "relaxed_in": "r²SCAN", "starting_structure": "a guess, made by putting other elements into another crystal's structure, and relaxing or resizing it with learned potentials"}, "ground_state": {"method": "r²SCAN", "program": "our DFT code", "energy_above_hull_meV_per_atom": 40, "magnetic_order": "antiferromagnetic"}, "notes_on_the_results": {"notes": ["The remaining notes are on the crystal's structure and ground state.", "In its magnetic order, a distortion shifts atoms by up to 0.02 Å, which is averaged out in the structure that is given.", "The ground state's band edges weren't searched for again with spin–orbit coupling, so its gap with that may be too wide.", "Calculated moments can open a gap as narrow as this crystal's in one that is really a metal, as r²SCAN's do in TaSe₂, though a real gap may also be wider."]}, "run_times": {"this_property": ["Our DFT code, r²SCAN single point with density of states (32 atoms, 112 k-points, 396-point k-mesh for the density of states, spin-polarised): 3.2 min on 16 vCPUs (AMD EPYC)."]}}